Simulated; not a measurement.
{"property": "nucleation of a metal on a surface: a small cluster, flat against heaped", "metal": "Ag", "atoms": 6, "substrate": "β-Si₃N₄(10-10) with 4.5 NH₂ and 4.5 NH per nm²", "series": ["Ag clusters on β-Si₃N₄(10-10) with 4.5 NH₂ and 4.5 NH per nm², by the number of atoms", "Clusters of 6 atoms on β-Si₃N₄(10-10) with 4.5 NH₂ and 4.5 NH per nm², by the metal", "Clusters of 6 Ag atoms, by the substrate"], "slab": "The slab was cut from the bulk crystal, with six planes of Si. Its lowest layers are held at the bulk's places, and their cut bonds are capped with H. Its top was annealed with the learned potential PET-MAD-S 1.6, and r²SCAN+rVV10 then chose among several forms. Its cell has 120 atoms.", "method": "Plane-wave PAW DFT, with a dipole correction, a 2×2 k-mesh and 0.03 eV of Gaussian smearing, from which the energies are extrapolated to none. r²SCAN+rVV10 (cutoff 510 eV) chose the structures. PBEsol (510 eV) and rev-vdW-DF2 (510 eV) relaxed those again wherever they give a value, with no wider search. All are on r²SCAN+rVV10's lattice. HSE06+D3(BJ) (510 eV) gives single points on r²SCAN+rVV10's structures. In the DFT code each final energy had a search for lower electronic states with collinear spins, which doesn't try every magnetic order. There is no spin–orbit, zero-point or thermal term, and no vibrations were calculated. The free atom is in each method's lowest state, which needn't be the real atom's.", "search": "The learned potentials PET-MAD-S v1.6.0 and PET-OMat-S v1.0.0 (with D3) and a third one relaxed 530 random, grown and altered starts, and any that split or came within 4.3 Å of its periodic image was dropped. r²SCAN+rVV10 at 450 eV on a 1×1 k-mesh shifted off Γ began to relax 23 of their low structures, and went on with 8, of which 4 had the full settings. A potential also chose some of the relaxations' steps, but every structure here ends on DFT's own forces (at most 0.06 eV/Å, or 0.08 in the other relaxed methods).", "definitions": "A cluster is heaped if an atom sits on top of others, or stands over 1.2 Å above one and clearly further from the slab, so an upright one counts. Any other is called flat, and can be tilted, puckered or even three-dimensional. Either may be a saddle. One under which a bond of the slab has parted counts apart, as reacted. Reactions, alloying and defects weren't searched for. But for their difference, the energies are of the lower of flat and heaped, and a positive binding is a gain.", "known_errors": "This method missed our own marks against measurements. In r²SCAN+rVV10, dimers' binding on metals had a median error of 47% (0.09 eV; always guessing the measured median gives 34%), too strong in 6 of 14, with the right sign in 10 of 11 changes over 0.1 eV. Lone atoms' binding, nearly all on metals, had a median error of 26% (0.53 eV; always guessing the measured median gives 15%), too strong in 21 of 26, with the right sign in 48 of 62 changes over 0.1 eV. Whether the flat cluster of six is the lower gave the observed wetting in 50 of 59 pairs, and wrongly said 'wets' in 9 and 'does not wet' in 0, while guessing that metals alone are wetted gets 50. No nitride, silica or passivated face was among these. A search of twice the effort from another seed, on 25 random pairs of this sort, ended over 0.1 eV lower for 8 of 129 structures and as much higher for 1 (by at most 1.2 eV, or 11% of that one's binding against free atoms). It found 6 forms that the first hadn't, and missed 3. With a denser mesh (and a metal one layer thicker) or a wider sheet, the binding per atom of 12 clusters of four against free atoms moved by at most 0.09 eV (2%). Heaped less flat moved by at most 0.11 eV (10% of its mean size), but for one case whose new search missed the lowest heap, by 2.0 eV.", "doubts": ["Some of these results are doubtful; see the notes after them."], "energies_eV": {"heaped less flat, for the whole cluster (positive if flat is lower)": {"r²SCAN+rVV10": -0.05, "PBEsol": -0.16, "rev-vdW-DF2": -0.1, "HSE06+D3(BJ)": -0.07}, "binding per atom, against lone adatoms": {"r²SCAN+rVV10": 1.25, "PBEsol": 1.38, "rev-vdW-DF2": 1.23, "HSE06+D3(BJ)": 1.23}, "binding of the last atom, against a lone adatom": {"r²SCAN+rVV10": 1.61, "PBEsol": 1.8, "rev-vdW-DF2": 1.56}, "energy per atom over the bulk metal": {"r²SCAN+rVV10": 1.2, "PBEsol": 1.17, "rev-vdW-DF2": 1.0}, "binding per atom, against free atoms": {"r²SCAN+rVV10": 1.97, "PBEsol": 1.92, "rev-vdW-DF2": 1.77, "HSE06+D3(BJ)": 1.83}, "binding against two clusters, of 4 and 2 atoms": {"r²SCAN+rVV10": 0.36, "PBEsol": 0.37, "rev-vdW-DF2": 0.2, "HSE06+D3(BJ)": 0.35}, "binding against two clusters, of 3 and 3 atoms": {"r²SCAN+rVV10": 1.05, "PBEsol": 1.22, "rev-vdW-DF2": 1.05}}, "agreement_on_the_sign": {"heaped less flat, for the whole cluster (positive if flat is lower)": "too close to tell, as a value is within 0.05 eV of zero", "binding per atom, against lone adatoms": "all 4 methods agree"}, "structures_in_r²SCAN+rVV10": {"surface_cell_ang": [[11.56, 0.0], [-1.57, 11.45]], "flat": {"shape": "planar", "raised_atoms": 0, "distances_between_neighbours_ang": [2.61, 2.62, 2.77, 2.77, 2.83, 2.86, 2.88, 2.88], "each_atom's_nearest_in_the_slab_ang": ["N 2.48, H 2.64, H 2.76", "N 2.35, H 2.56", "H 2.56, H 2.64, H 2.76", "H 2.52, N 2.55, H 2.69, H 2.88", "N 2.37, H 2.52, H 2.67", "H 2.43"], "heights_over_the_clean_slab's_highest_atom_but_H_ang": [0.67, 0.69, 0.9, 0.66, 0.66, 1.08], "largest_move_of_a_slab_atom_but_H_ang": 0.41, "bader_charge_e": -0.11, "atoms'_Hirshfeld_moments_muB": [0.0, 0.0, 0.0, 0.0, 0.0, 0.0], "moment_of_the_cell_muB": 0.0, "highest_filled_and_lowest_empty_level_on_the_mesh_from_the_vacuum_eV": [-3.87, -2.58], "binding_within_the_cluster_lifted_off_and_frozen_eV": 7.59, "binding_of_that_frozen_cluster_to_the_slab_eV": 4.19, "distance_to_its_periodic_image_ang": 6.1, "atoms_from_its_middle_ang": ["Ag 2.19 -0.14 -0.11", "Ag 0.42 -2.08 -0.09", "Ag -0.58 0.57 0.12", "Ag -1.72 3.20 -0.11", "Ag -3.38 1.18 -0.12", "Ag 3.07 -2.73 0.30"], "nearest_slab_atoms_ang": ["N -0.83 -3.97 -0.71", "N -5.17 -0.25 -0.71", "H 2.54 -2.43 -2.05", "N 3.96 1.47 -0.73", "H 0.30 4.66 -0.45", "H -1.81 1.36 -2.07", "N -0.43 5.32 -0.73", "H 0.28 -0.46 -2.07", "H 3.35 2.21 -0.39", "H -4.72 -1.11 -0.42", "H -1.76 -3.73 -0.37", "H 1.25 2.56 -0.39", "H -3.83 3.13 -2.08", "H -0.54 -4.84 -0.27", "H -6.08 -0.23 -0.25", "H 4.50 -4.15 -2.06", "H 1.36 -5.27 -0.24", "H -2.75 -1.91 -0.10", "H 4.84 1.57 -0.23", "N 3.08 0.49 -3.20", "N -1.29 4.29 -3.19", "Si -5.22 -0.23 -2.48", "Si -0.84 -4.03 -2.47", "N -3.60 -0.59 -2.94", "N -1.79 1.50 -3.08"]}, "heaped": {"shape": "three-dimensional", "raised_atoms": 3, "distances_between_neighbours_ang": [2.56, 2.63, 2.64, 2.74, 2.74, 2.8, 2.82, 3.12, 3.29], "each_atom's_nearest_in_the_slab_ang": ["N 2.39, N 2.43, H 2.60, H 2.73", "N 2.34, H 2.68", "H 3.25", "N 2.30", "H 2.41", "H 2.44"], "heights_over_the_clean_slab's_highest_atom_but_H_ang": [-0.34, 0.63, 2.11, 0.67, 1.02, 1.08], "largest_move_of_a_slab_atom_but_H_ang": 0.46, "bader_charge_e": -0.16, "atoms'_Hirshfeld_moments_muB": [0.0, 0.0, 0.0, 0.0, 0.0, 0.0], "moment_of_the_cell_muB": 0.0, "highest_filled_and_lowest_empty_level_on_the_mesh_from_the_vacuum_eV": [-3.92, -2.33], "binding_within_the_cluster_lifted_off_and_frozen_eV": 7.33, "binding_of_that_frozen_cluster_to_the_slab_eV": 4.5, "distance_to_its_periodic_image_ang": 7.3, "atoms_from_its_middle_ang": ["Ag -2.52 1.94 -1.20", "Ag 0.56 1.30 -0.23", "Ag -1.82 1.64 1.25", "Ag -1.18 -0.68 -0.19", "Ag 1.48 -1.25 0.16", "Ag 3.49 -2.96 0.22"], "nearest_slab_atoms_ang": ["N -2.59 -2.38 -0.80", "N 2.09 2.98 -0.81", "N -1.38 1.11 -3.13", "H 0.87 -1.02 -2.17", "N -3.62 3.05 -3.07", "H 2.86 -2.77 -2.13", "H -0.80 0.51 -2.52", "H 2.92 2.55 -0.40", "H -4.30 3.56 -2.50", "H -3.51 -2.14 -0.43", "H -2.22 -3.24 -0.39", "H 1.83 3.83 -0.33", "H 5.68 -1.27 -0.51", "H 3.87 0.27 -0.49", "H -0.56 4.11 -0.45", "H 4.81 -4.46 -2.17", "H -0.14 -3.88 -0.32", "H -4.60 -0.22 -0.24", "N 1.28 2.01 -3.29", "N -0.92 3.90 -3.29", "Si -2.65 -2.49 -2.55", "Si -0.35 2.34 -3.77", "H 1.73 -5.83 -0.20"]}}, "states_in_HSE06+D3(BJ)": {"flat": {"moment_of_the_cell_muB": 0.0, "highest_filled_and_lowest_empty_level_on_the_mesh_from_the_vacuum_eV": [-3.82, -2.27]}, "heaped": {"moment_of_the_cell_muB": 0.0, "highest_filled_and_lowest_empty_level_on_the_mesh_from_the_vacuum_eV": [-3.89, -2.05]}, "clean slab": {"band_edges_from_the_vacuum_on_a_2x2_mesh_through_Gamma_eV": [-5.44, -0.76]}, "D3's_part_of_heaped_less_flat_which_can_jump_with_coordination_eV": 0.04}, "lone_adatom": {"binding_against_the_free_atom_eV": {"r²SCAN+rVV10": 0.72, "PBEsol": 0.54, "rev-vdW-DF2": 0.54, "HSE06+D3(BJ)": 0.6}, "in_r²SCAN+rVV10": {"each_atom's_nearest_in_the_slab_ang": ["N 2.37, H 2.54, H 2.64"], "heights_over_the_clean_slab's_highest_atom_but_H_ang": [0.55], "largest_move_of_a_slab_atom_but_H_ang": 0.1, "bader_charge_e": -0.06, "atoms'_Hirshfeld_moments_muB": [0.7], "moment_of_the_cell_muB": 1.0, "highest_filled_and_lowest_empty_level_on_the_mesh_from_the_vacuum_eV": [-3.68, -2.43]}}, "free_atom's_unpaired_electrons": {"r²SCAN+rVV10": 1.0, "PBEsol": 1.0, "rev-vdW-DF2": 1.0, "HSE06+D3(BJ)": 1.0}, "bulk_metal_cohesive_energy_eV": {"r²SCAN+rVV10": 3.17, "PBEsol": 3.09, "rev-vdW-DF2": 2.77}, "clean_slab_in_r²SCAN+rVV10": {"band_edges_from_the_vacuum_on_a_2x2_mesh_through_Gamma_eV": [-4.8, -0.71]}, "other_runs": "Those of the lone adatom, the clean slab and the other references are in this pair's record of two atoms, and each smaller cluster's in its own.", "notes_on_the_results": {"doubts": ["Under the heaped cluster, a slab atom over 4.5 Å away moved by 1.1 Å, so its energy may include a change of the surface itself."]}, "run_times": ["relaxations with a learned potential, and not DFT, 5 runs (126 atoms): 1 to 32 s each on one shared H100.", "search for a cluster's structures on the learned potential PET-MAD-S v1.6.0 (126 atoms): 767 s on 8 vCPUs (Intel Xeon).", "search for a cluster's structures on the learned potential PET-OMat-S v1.0.0 (126 atoms): 1,091 s on 8 vCPUs (AMD EPYC).", "r²SCAN+rVV10 points of a first look at a cluster, in the DFT code, 8 runs (126 atoms): 11 to 20 s each on one H100.", "r²SCAN+rVV10 points of a first look at a cluster (first steps chosen on PET-MAD-S v1.6.0, corrected to them), in the DFT code, 7 runs (126 atoms): 20 to 34 s each on one H100.", "r²SCAN+rVV10 points of a first look at a cluster (first steps chosen on PET-OMat-S v1.0.0, corrected to them), in the DFT code, 8 runs (126 atoms): 18 to 38 s each on one H100.", "r²SCAN+rVV10 points that relax a cluster (first steps chosen on PET-MAD-S v1.6.0, corrected to them), in the DFT code, 2 runs (126 atoms): 16 s each on one H100.", "r²SCAN+rVV10 points that relax a cluster (first steps chosen on PET-OMat-S v1.0.0, corrected to them), in the DFT code, 3 runs (126 atoms): 15 to 23 s each on one H100.", "r²SCAN+rVV10 points that relax a cluster, in the DFT code, 3 runs (126 atoms): 10 to 11 s each on one H100.", "r²SCAN+rVV10 points that relax a cluster, with the search for lower states (first steps chosen on PET-MAD-S v1.6.0, corrected to them), in the DFT code (126 atoms): 49 s on one H100.", "r²SCAN+rVV10 points that relax a cluster, with the search for lower states (first steps chosen on PET-OMat-S v1.0.0, corrected to them), in the DFT code, 3 runs (126 atoms): 27 to 29 s each on one H100.", "PBEsol points that relax a cluster, with the search for lower states (first steps chosen on PET-OMat-S v1.0.0, corrected to them), in the DFT code, 2 runs (126 atoms): 31 to 34 s each on one H100.", "rev-vdW-DF2 points that relax a cluster, with the search for lower states (first steps chosen on PET-OMat-S v1.0.0, corrected to them), in the DFT code, 2 runs (126 atoms): 22 to 23 s each on one H100.", "HSE06+D3(BJ) single point of a cluster on its slab, with the search for lower states, in the DFT code, 2 runs (126 atoms): 45 to 47 s each on one H100.", "r²SCAN+rVV10 single points of a cluster lifted off its slab, with the search for lower states, in the DFT code, 2 runs (6 atoms): 13 s each on one H100."]}